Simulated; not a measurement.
{"material": "I4/m Ta₄N₅(100) on C2/m As₂Te₃(001)", "family": "metals on semiconductors and insulators", "design": {"substrate": "As2Te3", "film": "Ta4N5", "fit": 1}, "method": "One abrupt interface between two stoichiometric slabs in vacuum, at 0 K, with the film strained to the substrate. Indices are on the axes of each space group's standard setting. Each crystal was relaxed beforehand in r²SCAN+rVV10 in VASP. The learned potential PET-MAD ranked its faces and endings, and with D3 chose the arrangement, and but for magnetic metals and some other magnets set the film's thinning and inner displacements and each slab's far face, which DFT holds as they are. r²SCAN+rVV10 in our DFT code (PAW, 480 eV, dipole correction) relaxed up to 6 Å on each side of the interface, and the same atoms of each slab alone, for up to three pairs of endings. The values are those of the pair with the highest work of separation less the cost of its two cuts, which is the potential's less what the bare slabs gain in DFT. Band edges are those of the unstrained bulk crystals in HSE06, plus any spin–orbit shift from r²SCAN in VASP, lined up by the atoms' potentials in each slab's middle, and followed to the interface along any field there.", "check_against_measurements": {"summary": "The barriers were compared with published measurements on 249 pairs, whatever face was measured and with a pair's two barriers related by its measured gap, and were 0.45 eV off for electrons and 0.53 for holes (root mean square), with the largest misses on wide gaps. Their differences between two substrates under one metal beat predicting none, though for electrons only narrowly without the gaps of over 5 eV, but those between two metals on one substrate didn't: they were 0.44 eV off against 0.38, though 70% of those measured at 0.2 eV or more had the right sign. The works were compared with those of 62 pairs, mostly from liquid drops on ceramics or glass and then raised by 28% (the median by which the solid metals' calculated surface energies exceed their liquids' measured surface tensions), and were 0.76 J/m² too high on average, most of all on nitrides, SiC and diamond, and their differences were worse than predicting none (1.04 against 0.54 J/m²). The dipole is unchecked. Where two metals' barriers were calculated to differ by 0.65 eV or more, the measured difference was typically a third of that, so a ranking of metals is the calculation's, and may not hold in real contacts. The 25 electron barriers that were calculated at 0.6 eV or less, with 1.5 eV or more for holes, were 0.5 eV too low on average. About a fifth of the library was added after this comparison: most of its magnets, ordered alloys and semimetals, every crystal of over 24 atoms, and those with Pr, Nd or a noble gas. Eleven electron barriers with those metals, seven of them Cr's, were then 0.77 eV off, or 0.43 without Cr on BN, which was 2.2 eV too low. Three more were stopped unfinished.", "properties": {"electron barrier": {"bar": "missed, with an error in a change of substrate of 0.63 eV, against a bar of 0.40 and 1.31 for predicting no change", "least_change_taken_as_resolved": "0.65 eV"}, "hole barrier": {"bar": "missed, with an error in a change of substrate of 0.80 eV, against a bar of 0.40 and 1.71 for predicting no change", "least_change_taken_as_resolved": "0.8 eV"}}, "failed": {"a barrier's change between two metals on one substrate": "an error of 0.44 eV, against a bar of 0.40 and 0.38 for predicting no change", "work of separation": "an error in a change of 1.04 J/m², against a bar of 0.45 and 0.54 for predicting no change"}}, "known_limit": "Against measurements of liquid metals on crystals with a gap, this method's works of separation did worse than predicting no change. They are those of ideal, clean faces, and can be many times the measured ones, above all on diamond, SiC and nitrides. Our DFT code often warns that a k-mesh, which is shifted off Γ, lacks the crystal's symmetry. For 107 bulk crystals with that warning, the HSE06 gaps were within 0.1 eV of VASP's. Its effect on the slabs is untested.", "warnings": ["Spin–orbit coupling may close or invert As₂Te₃'s gap, which these edges don't allow for, so they may be out by a few tenths of an eV.", "Nothing tests how far the two crystals would react in time, or whether this interface could be grown. Other faces, endings or oxygen contents can give very different values."], "caution": "Some of these results are doubtful; see the notes after them.", "substrate": {"formula": "As2Te3", "space_group": "C2/m", "lattice_lengths_A": [14.653, 4.022, 10.022], "face": "(001)", "cells_in_the_ending": 1, "outer_planes_before_relaxing": "As, Te at 1.0 Å, Te at 1.5 Å, As at 3.0 Å", "on_the_relaxed_bare_face": "each element's outermost atom lies at a depth of 0.0 Å for As and 0.8 Å for Te", "hse06_gap_eV": 0.67, "r2scan_rvv10_gap_without_spin_orbit_coupling_eV": 0.57, "spin_orbit_coupling_included": true, "bare_ionisation_energy_eV": 4.89, "bare_electron_affinity_eV": 4.23}, "film": {"formula": "Ta4N5", "space_group": "I4/m", "lattice_lengths_A": [6.849, 6.849, 4.263], "face": "(100)", "cells_in_the_ending": 1, "outer_planes_before_relaxing": "TaN, TaN at 0.8 Å, TaN at 1.4 Å, TaN at 2.1 Å", "on_the_relaxed_bare_face": "each element's outermost atom lies at a depth of 0.0 Å for N and 0.3 Å for Ta", "note": "The lattice lengths are the unstrained crystal's, and the bare levels the strained film's.", "bare_work_function_eV": 3.58}, "fit": "4 cells of Ta₄N₅(100) on 4 of As₂Te₃(001), with [01-1] along [010], in 117.9 Å² and 264 atoms; the film is strained by +3.9% and −2.8% in the plane and −0.2% along its normal", "values": {"electron_barrier_eV": -0.03, "hole_barrier_eV": 0.7, "work_of_separation_J_per_m2": 1.84, "shortest_distance_across_A": 2.61, "interface_dipole_eV": -0.61}, "standard_errors": {"electron_barrier_eV": 0.2, "hole_barrier_eV": 0.2, "interface_dipole_eV": 0.2}, "definitions": {"electron_barrier_eV": "The substrate's conduction edge less the Fermi level.", "hole_barrier_eV": "The Fermi level less the substrate's valence edge.", "work_of_separation_J_per_m2": "The energy to part the interface into two relaxed slabs, with the film still strained.", "shortest_distance_across_A": "The shortest distance between an atom of the substrate and one of the film.", "interface_dipole_eV": "How far joining raises the film's levels against the substrate's, from where a common vacuum level puts them.", "standard_errors": "Rough allowances for tied endings, a field in a slab, charge in r²SCAN's bands or a semimetal's gap on the k-mesh. They aren't statistical, and leave out the method's own error."}, "search": ["the learned potential PET-MAD, with D3's dispersion, relaxed 32 placings of 2 pairs of endings, and has a work of separation of 1.86 J/m² for this one", "As₂Te₃ ends, before relaxing and in one cell of its face, in As, Te at 1.0 Å, Te at 1.5 Å, As at 3.0 Å", "Ta₄N₅ ends, before relaxing and in one cell of its face, in TaN, TaN at 0.8 Å, TaN at 1.4 Å, TaN at 2.1 Å"], "other_endings": ["in the same DFT with Ta₄N₅ ending in N, TaN at 0.7 Å, TaN at 1.4 Å, TaN at 2.0 Å, which ranks 1.14 J/m² behind: electron barrier 0.14 eV, hole barrier 0.53 eV, dipole −0.01 eV and work of separation 0.69 J/m², with a bare work function of 4.36 eV for Ta₄N₅ and N–As nearest across (its joined cell's furthest atom, of Te, moved 0.86 Å)"], "bonding": "shortest distance across 2.61 Å (Ta–As, the film's atom first); contacts within 1.17 times their covalent radii and 0.7 Å of both atoms' shortest: Ta–As 5.1 per nm² at 2.61–2.96 Å, Ta–Te 7.6 per nm² at 2.77–3.28 Å", "structure": {"cell_A": [[-8.043, 0.0, 0.0], [0.0, -14.653, 0.0], [0.0, 0.0, 57.6]], "symbols": "As Te Te As Te Te As Te Te As As Te Te As Te Te As Te Te As As Te Te As Te Te As Te Te As As Te Te As Te Te As Te Te As As Te Te As Te Te As Te Te As As Te Te As Te Te As Te Te As As Te Te As Te Te As Te Te As As Te Te As Te Te As Te Te As As Te Te As Te Te As Te Te As As Te Te As Te Te As Te Te As As Te Te As Te Te As Te Te As As Te Te As Te Te As Te Te As N N Ta N Ta Ta N Ta N N N Ta N Ta Ta N Ta N N N Ta N Ta Ta N Ta N N N Ta N Ta Ta N Ta N N N Ta N Ta Ta N Ta N N N Ta N Ta Ta N Ta N N N Ta N Ta Ta N Ta N N N Ta N Ta Ta N Ta N N N Ta N Ta Ta N Ta N N N Ta N Ta Ta N Ta N N N Ta N Ta Ta N Ta N N N Ta N Ta Ta N Ta N N N Ta N Ta Ta N Ta N N N Ta N Ta Ta N Ta N N N Ta N Ta Ta N Ta N N N Ta N Ta Ta N Ta N", "substrate_atoms": 120, "positions_from_the_learned_potential_A": [[-4.01, -0.35, 7.25], [-6.03, -5.22, 8.1], [-6.02, -1.42, 8.69], [-4.03, -6.03, 10.07], [-4.02, -3.52, 11.16], [-6.03, -7.03, 11.82], [-6.03, -4.5, 12.92], [-6.03, -1.88, 14.38], [-4.02, -5.41, 14.85], [-4.02, -2.97, 15.87], [-6.03, -6.78, 17.13], [-6.03, -4.35, 18.15], [-6.03, -0.54, 18.63], [-4.02, -5.25, 20.09], [-4.02, -2.72, 21.17], [-6.03, -6.23, 21.82], [-6.03, -3.69, 22.91], [-6.03, -1.07, 24.37], [-4.02, -4.6, 24.84], [-4.02, -2.16, 25.86], [-6.03, -5.97, 27.12], [-6.03, -3.54, 28.14], [-4.02, -7.06, 28.62], [-4.02, -4.44, 30.08], [-4.01, -1.88, 31.09], [-6.05, -5.31, 31.88], [-6.03, -2.76, 32.68], [-5.86, -0.15, 35.27], [-3.84, -4.15, 34.82], [-5.43, -2.67, 36.19], [-8.03, -0.35, 7.25], [-2.01, -5.22, 8.1], [-2.0, -1.42, 8.69], [-0.0, -6.03, 10.07], [-8.04, -3.52, 11.16], [-2.01, -7.03, 11.82], [-2.01, -4.5, 12.92], [-2.01, -1.88, 14.38], [0.0, -5.41, 14.85], [-8.04, -2.97, 15.87], [-2.01, -6.78, 17.13], [-2.01, -4.35, 18.15], [-2.01, -0.54, 18.63], [-8.04, -5.25, 20.09], [0.0, -2.72, 21.17], [-2.01, -6.23, 21.82], [-2.01, -3.69, 22.91], [-2.01, -1.07, 24.37], [0.0, -4.6, 24.84], [-8.04, -2.16, 25.86], [-2.01, -5.97, 27.12], [-2.01, -3.54, 28.14], [-8.04, -7.06, 28.62], [-8.04, -4.44, 30.08], [-8.03, -1.9, 31.16], [-2.07, -5.34, 31.89], [-1.98, -2.93, 33.04], [-3.05, -13.61, 35.99], [-8.01, -3.35, 35.11], [-0.43, -0.78, 34.89], [-2.0, -7.68, 7.25], [-4.02, -12.55, 8.1], [-4.01, -8.75, 8.69], [-2.01, -13.35, 10.07], [-2.01, -10.85, 11.16], [-4.02, -14.36, 11.82], [-4.02, -11.83, 12.92], [-4.02, -9.21, 14.38], [-2.01, -12.73, 14.85], [-2.01, -10.3, 15.87], [-4.02, -14.11, 17.13], [-4.02, -11.68, 18.15], [-4.02, -7.87, 18.63], [-2.01, -12.58, 20.09], [-2.01, -10.05, 21.17], [-4.02, -13.55, 21.82], [-4.02, -11.02, 22.91], [-4.02, -8.4, 24.37], [-2.01, -11.92, 24.84], [-2.01, -9.49, 25.86], [-4.02, -13.3, 27.12], [-4.02, -10.87, 28.14], [-2.01, -14.39, 28.62], [-2.01, -11.77, 30.08], [-2.11, -9.23, 31.25], [-4.0, -12.85, 31.74], [-3.91, -10.33, 32.97], [-4.29, -7.88, 34.67], [-1.58, -10.49, 36.03], [-1.92, -7.88, 35.7], [-6.02, -7.68, 7.25], [-8.04, -12.55, 8.1], [-8.03, -8.75, 8.69], [-6.04, -13.35, 10.07], [-6.03, -10.85, 11.16], [-0.0, -14.36, 11.82], [-0.0, -11.83, 12.92], [-0.0, -9.21, 14.38], [-6.03, -12.73, 14.85], [-6.03, -10.3, 15.87], [-0.0, -14.11, 17.13], [0.0, -11.68, 18.15], [-8.04, -7.87, 18.63], [-6.03, -12.58, 20.09], [-6.03, -10.05, 21.17], [0.0, -13.55, 21.82], [-0.0, -11.02, 22.91], [-0.0, -8.4, 24.37], [-6.03, -11.92, 24.84], [-6.03, -9.49, 25.86], [-0.0, -13.3, 27.12], [0.0, -10.87, 28.14], [-6.03, -14.39, 28.62], [-6.03, -11.77, 30.08], [-5.98, -9.37, 31.57], [-0.04, -12.82, 31.81], [-7.83, -10.56, 33.19], [-7.99, -7.31, 34.18], [-6.07, -11.72, 34.83], [-6.87, -6.11, 36.18], [-3.46, -13.54, 50.35], [-6.17, -14.38, 49.69], [-5.0, -12.63, 49.55], [-6.88, -11.55, 49.32], [-7.81, -13.4, 48.78], [-0.56, -10.47, 48.84], [-1.58, -12.29, 48.3], [-5.51, -0.14, 47.63], [-4.29, -13.09, 47.71], [-7.22, -13.75, 46.96], [-0.03, -10.78, 46.33], [-0.9, -12.69, 46.23], [-4.71, -0.63, 45.58], [-3.78, -13.4, 45.52], [-6.52, -14.18, 45.05], [-5.6, -12.29, 44.87], [-7.51, -11.16, 44.26], [-0.25, -13.11, 44.21], [-3.14, -13.79, 43.56], [-6.04, -14.45, 42.92], [-4.81, -12.75, 42.87], [-6.7, -11.63, 42.25], [-7.8, -13.4, 42.08], [-0.46, -10.55, 41.62], [-1.59, -12.29, 41.5], [-5.44, -0.18, 40.84], [-4.23, -13.14, 40.81], [-7.12, -13.82, 40.15], [-8.01, -10.85, 39.42], [-0.74, -12.81, 39.49], [-4.65, -0.66, 38.79], [-3.8, -13.38, 38.66], [-6.5, -14.21, 38.24], [-5.5, -12.35, 38.06], [-7.16, -11.37, 37.5], [-0.15, -13.17, 37.46], [-5.47, -2.55, 50.35], [-0.14, -3.39, 49.69], [-7.01, -1.64, 49.55], [-0.84, -0.56, 49.32], [-1.77, -2.41, 48.78], [-2.58, -14.14, 48.84], [-3.6, -1.3, 48.3], [-7.52, -3.8, 47.63], [-6.3, -2.1, 47.71], [-1.19, -2.76, 46.96], [-2.04, -14.44, 46.33], [-2.91, -1.7, 46.23], [-6.72, -4.29, 45.58], [-5.79, -2.41, 45.52], [-0.49, -3.19, 45.05], [-7.61, -1.3, 44.87], [-1.47, -0.17, 44.26], [-2.26, -2.12, 44.21], [-5.16, -2.8, 43.56], [-0.01, -3.46, 42.92], [-6.83, -1.76, 42.87], [-0.66, -0.64, 42.24], [-1.77, -2.41, 42.08], [-2.46, -14.2, 41.62], [-3.6, -1.3, 41.51], [-7.47, -3.87, 40.85], [-6.25, -2.14, 40.83], [-1.11, -2.83, 40.16], [-1.97, -14.5, 39.43], [-2.79, -1.78, 39.49], [-6.68, -4.32, 38.8], [-5.82, -2.41, 38.78], [-0.49, -3.19, 38.27], [-7.5, -1.39, 38.09], [-1.15, -0.39, 37.5], [-2.21, -2.19, 37.47], [-7.48, -6.21, 50.35], [-2.15, -7.05, 49.69], [-0.98, -5.31, 49.55], [-2.85, -4.22, 49.32], [-3.78, -6.07, 48.78], [-4.59, -3.15, 48.84], [-5.61, -4.96, 48.3], [-1.48, -7.47, 47.63], [-0.26, -5.76, 47.71], [-3.2, -6.43, 46.96], [-4.06, -3.45, 46.33], [-4.92, -5.36, 46.23], [-0.69, -7.95, 45.58], [-7.8, -6.07, 45.52], [-2.5, -6.85, 45.05], [-1.58, -4.96, 44.87], [-3.49, -3.83, 44.26], [-4.27, -5.79, 44.21], [-7.17, -6.46, 43.56], [-2.02, -7.13, 42.92], [-0.79, -5.42, 42.87], [-2.67, -4.3, 42.25], [-3.79, -6.07, 42.1], [-4.48, -3.22, 41.63], [-5.62, -4.96, 41.52], [-1.41, -7.5, 40.84], [-0.2, -5.81, 40.8], [-3.12, -6.48, 40.18], [-3.98, -3.53, 39.46], [-4.8, -5.48, 39.52], [-0.63, -8.01, 38.76], [-7.83, -6.08, 38.64], [-2.49, -6.89, 38.28], [-1.48, -5.04, 38.01], [-3.16, -4.04, 37.6], [-4.19, -5.85, 37.53], [-1.45, -9.88, 50.35], [-4.16, -10.72, 49.69], [-2.99, -8.97, 49.55], [-4.86, -7.88, 49.32], [-5.8, -9.74, 48.78], [-6.6, -6.81, 48.84], [-7.62, -8.62, 48.3], [-3.49, -11.13, 47.63], [-2.27, -9.42, 47.71], [-5.21, -10.09, 46.96], [-6.07, -7.11, 46.33], [-6.93, -9.03, 46.23], [-2.7, -11.62, 45.58], [-1.77, -9.74, 45.52], [-4.51, -10.52, 45.05], [-3.59, -8.62, 44.87], [-5.5, -7.49, 44.26], [-6.28, -9.45, 44.21], [-1.13, -10.13, 43.56], [-4.03, -10.79, 42.92], [-2.8, -9.08, 42.87], [-4.68, -7.97, 42.25], [-5.8, -9.73, 42.09], [-6.49, -6.87, 41.62], [-7.63, -8.63, 41.49], [-3.46, -11.19, 40.87], [-2.24, -9.46, 40.85], [-5.16, -10.16, 40.17], [-5.99, -7.19, 39.43], [-6.84, -9.12, 39.47], [-2.68, -11.64, 38.87], [-1.84, -9.72, 38.81], [-4.53, -10.51, 38.32], [-3.51, -8.71, 38.12], [-5.18, -7.69, 37.51], [-6.24, -9.49, 37.44]], "relaxed_positions_A": [[-4.01, -0.35, 7.25], [-6.03, -5.22, 8.1], [-6.02, -1.42, 8.69], [-4.03, -6.03, 10.07], [-4.02, -3.52, 11.16], [-6.03, -7.03, 11.82], [-6.03, -4.5, 12.92], [-6.03, -1.88, 14.38], [-4.02, -5.41, 14.85], [-4.02, -2.97, 15.87], [-6.03, -6.78, 17.13], [-6.03, -4.35, 18.15], [-6.03, -0.54, 18.63], [-4.02, -5.25, 20.09], [-4.02, -2.72, 21.17], [-6.03, -6.23, 21.82], [-6.03, -3.69, 22.91], [-6.03, -1.07, 24.37], [-4.02, -4.6, 24.84], [-4.02, -2.16, 25.86], [-6.03, -5.97, 27.12], [-6.03, -3.54, 28.14], [-4.02, -7.06, 28.62], [-4.02, -4.44, 30.08], [-4.02, -1.84, 30.9], [-6.03, -5.2, 31.89], [-6.0, -2.63, 32.56], [-5.84, -0.23, 35.31], [-3.82, -4.3, 34.83], [-5.41, -2.76, 36.19], [-8.03, -0.35, 7.25], [-2.01, -5.22, 8.1], [-2.0, -1.42, 8.69], [-0.0, -6.03, 10.07], [-8.04, -3.52, 11.16], [-2.01, -7.03, 11.82], [-2.01, -4.5, 12.92], [-2.01, -1.88, 14.38], [0.0, -5.41, 14.85], [-8.04, -2.97, 15.87], [-2.01, -6.78, 17.13], [-2.01, -4.35, 18.15], [-2.01, -0.54, 18.63], [-8.04, -5.25, 20.09], [0.0, -2.72, 21.17], [-2.01, -6.23, 21.82], [-2.01, -3.69, 22.91], [-2.01, -1.07, 24.37], [0.0, -4.6, 24.84], [-8.04, -2.16, 25.86], [-2.01, -5.97, 27.12], [-2.01, -3.54, 28.14], [-8.04, -7.06, 28.62], [-8.04, -4.44, 30.08], [-8.1, -1.9, 31.1], [-2.07, -5.31, 31.9], [-2.02, -2.93, 33.2], [-3.04, -13.61, 35.99], [-8.05, -3.42, 35.02], [-0.42, -0.83, 34.89], [-2.0, -7.68, 7.25], [-4.02, -12.55, 8.1], [-4.01, -8.75, 8.69], [-2.01, -13.35, 10.07], [-2.01, -10.85, 11.16], [-4.02, -14.36, 11.82], [-4.02, -11.83, 12.92], [-4.02, -9.21, 14.38], [-2.01, -12.73, 14.85], [-2.01, -10.3, 15.87], [-4.02, -14.11, 17.13], [-4.02, -11.68, 18.15], [-4.02, -7.87, 18.63], [-2.01, -12.58, 20.09], [-2.01, -10.05, 21.17], [-4.02, -13.55, 21.82], [-4.02, -11.02, 22.91], [-4.02, -8.4, 24.37], [-2.01, -11.92, 24.84], [-2.01, -9.49, 25.86], [-4.02, -13.3, 27.12], [-4.02, -10.87, 28.14], [-2.01, -14.39, 28.62], [-2.01, -11.77, 30.08], [-2.05, -9.25, 31.23], [-3.99, -12.84, 31.72], [-3.92, -10.31, 32.95], [-4.23, -7.88, 34.67], [-1.59, -10.55, 36.01], [-1.87, -7.91, 35.72], [-6.02, -7.68, 7.25], [-8.04, -12.55, 8.1], [-8.03, -8.75, 8.69], [-6.04, -13.35, 10.07], [-6.03, -10.85, 11.16], [-0.0, -14.36, 11.82], [0.0, -11.83, 12.92], [0.0, -9.21, 14.38], [-6.03, -12.73, 14.85], [-6.03, -10.3, 15.87], [0.0, -14.11, 17.13], [0.0, -11.68, 18.15], [-8.04, -7.87, 18.63], [-6.03, -12.58, 20.09], [-6.03, -10.05, 21.17], [0.0, -13.55, 21.82], [0.0, -11.02, 22.91], [0.0, -8.4, 24.37], [-6.03, -11.92, 24.84], [-6.03, -9.49, 25.86], [0.0, -13.3, 27.12], [0.0, -10.87, 28.14], [-6.03, -14.39, 28.62], [-6.03, -11.77, 30.08], [-5.98, -9.35, 31.52], [-0.04, -12.79, 31.82], [-7.83, -10.49, 33.18], [-8.01, -7.26, 34.14], [-6.07, -11.72, 34.81], [-6.83, -6.16, 36.2], [-3.43, -13.58, 50.37], [-6.15, -14.42, 49.71], [-4.98, -12.67, 49.58], [-6.85, -11.59, 49.34], [-7.78, -13.44, 48.8], [-0.54, -10.51, 48.86], [-1.56, -12.33, 48.33], [-5.48, -0.18, 47.66], [-4.26, -13.12, 47.73], [-7.2, -13.79, 46.99], [-0.01, -10.82, 46.36], [-0.87, -12.73, 46.26], [-4.68, -0.67, 45.61], [-3.75, -13.44, 45.55], [-6.49, -14.22, 45.08], [-5.58, -12.33, 44.89], [-7.48, -11.2, 44.28], [-0.22, -13.15, 44.23], [-3.12, -13.83, 43.59], [-6.01, -14.49, 42.94], [-4.79, -12.79, 42.89], [-6.66, -11.67, 42.28], [-7.78, -13.43, 42.11], [-0.44, -10.56, 41.65], [-1.57, -12.33, 41.49], [-5.41, -0.21, 40.86], [-4.22, -13.17, 40.83], [-7.1, -13.84, 40.19], [-8.03, -10.85, 39.41], [-0.69, -12.84, 39.47], [-4.62, -0.68, 38.83], [-3.77, -13.42, 38.65], [-6.51, -14.21, 38.25], [-5.47, -12.37, 38.06], [-7.13, -11.38, 37.51], [-0.12, -13.2, 37.43], [-5.44, -2.59, 50.37], [-0.11, -3.43, 49.71], [-6.99, -1.68, 49.58], [-0.82, -0.6, 49.34], [-1.75, -2.45, 48.8], [-2.55, -14.17, 48.86], [-3.57, -1.34, 48.33], [-7.49, -3.84, 47.66], [-6.27, -2.13, 47.73], [-1.16, -2.8, 46.99], [-2.02, -14.48, 46.36], [-2.88, -1.74, 46.26], [-6.69, -4.33, 45.61], [-5.76, -2.45, 45.55], [-0.46, -3.23, 45.08], [-7.59, -1.34, 44.89], [-1.45, -0.21, 44.28], [-2.23, -2.16, 44.23], [-5.13, -2.84, 43.59], [0.02, -3.5, 42.94], [-6.8, -1.8, 42.89], [-0.63, -0.68, 42.27], [-1.75, -2.44, 42.1], [-2.47, -14.22, 41.65], [-3.58, -1.33, 41.49], [-7.43, -3.91, 40.88], [-6.22, -2.18, 40.85], [-1.07, -2.87, 40.19], [-2.0, -14.48, 39.44], [-2.71, -1.82, 39.47], [-6.66, -4.34, 38.86], [-5.82, -2.4, 38.79], [-0.5, -3.2, 38.26], [-7.48, -1.4, 38.08], [-1.14, -0.41, 37.5], [-2.2, -2.19, 37.42], [-7.45, -6.25, 50.37], [-2.13, -7.09, 49.71], [-0.95, -5.35, 49.58], [-2.83, -4.26, 49.34], [-3.76, -6.11, 48.8], [-4.56, -3.18, 48.86], [-5.58, -5.0, 48.33], [-1.46, -7.51, 47.66], [-0.24, -5.8, 47.73], [-3.17, -6.47, 46.99], [-4.03, -3.49, 46.36], [-4.89, -5.4, 46.26], [-0.66, -7.99, 45.61], [-7.78, -6.11, 45.55], [-2.47, -6.89, 45.08], [-1.55, -5.0, 44.89], [-3.46, -3.87, 44.28], [-4.24, -5.83, 44.23], [-7.14, -6.5, 43.59], [-1.99, -7.17, 42.94], [-0.77, -5.46, 42.89], [-2.64, -4.34, 42.28], [-3.76, -6.1, 42.14], [-4.46, -3.24, 41.65], [-5.6, -4.99, 41.52], [-1.38, -7.53, 40.84], [-0.18, -5.84, 40.83], [-3.09, -6.5, 40.21], [-3.99, -3.52, 39.45], [-4.73, -5.52, 39.52], [-0.59, -8.04, 38.81], [-7.79, -6.11, 38.62], [-2.47, -6.88, 38.3], [-1.46, -5.05, 38.02], [-3.14, -4.04, 37.6], [-4.17, -5.87, 37.52], [-1.42, -9.92, 50.37], [-4.14, -10.76, 49.71], [-2.96, -9.01, 49.58], [-4.84, -7.92, 49.34], [-5.77, -9.78, 48.8], [-6.57, -6.85, 48.86], [-7.59, -8.66, 48.33], [-3.47, -11.17, 47.66], [-2.25, -9.46, 47.73], [-5.19, -10.13, 46.99], [-6.04, -7.15, 46.36], [-6.91, -9.06, 46.26], [-2.67, -11.66, 45.61], [-1.74, -9.78, 45.55], [-4.48, -10.55, 45.08], [-3.57, -8.66, 44.89], [-5.47, -7.53, 44.28], [-6.25, -9.49, 44.23], [-1.11, -10.16, 43.59], [-4.0, -10.83, 42.94], [-2.78, -9.12, 42.89], [-4.64, -8.01, 42.27], [-5.78, -9.76, 42.11], [-6.48, -6.9, 41.65], [-7.6, -8.66, 41.49], [-3.39, -11.25, 40.89], [-2.21, -9.49, 40.86], [-5.11, -10.19, 40.22], [-6.01, -7.18, 39.46], [-6.77, -9.15, 39.46], [-2.65, -11.67, 38.89], [-1.84, -9.72, 38.82], [-4.52, -10.51, 38.35], [-3.47, -8.72, 38.12], [-5.2, -7.7, 37.53], [-6.21, -9.51, 37.42]], "largest_force_eV_per_A": 0.077}, "notes_on_the_results": {"warnings": ["The Fermi level has reached r²SCAN's own conduction band, whose carriers hold it back, so the barriers are less sure. The edges are read just behind the relaxed atoms.", "A negative barrier's size isn't reliable, since the edges were corrected after the charge had settled, and the k-mesh misses the band's extremum. It means that there is little or no barrier, and that the other is about the gap.", "The joined cell has rearranged, moving an atom of As in As₂Te₃ by 2.7 Å, and another search could end elsewhere.", "The crystals have begun to react or mix, and the values include that. These atoms have lost at least half of their shortest bonds to their own crystal, and are bonded to the other: 1 Te of As₂Te₃ (from As to Ta)."]}, "run_times": ["structure search with the learned potential PET-MAD and D3 (264 atoms): 674 s on 16 vCPUs (AMD EPYC).", "r²SCAN+rVV10 potentials and edges of a bulk crystal in our DFT code (10 atoms): 6 s on 16 vCPUs (AMD EPYC).", "HSE06 band edges of a bulk crystal in our DFT code (10 atoms): 19 s on 16 vCPUs (AMD EPYC).", "r²SCAN+rVV10 relaxation of a slab in our DFT code, 5 runs (120 to 264 atoms): 202 to 2,370 s each on 16 vCPUs (AMD EPYC, Intel Xeon).", "r²SCAN+rVV10 single point of a slab in our DFT code, 2 runs (264 atoms): 523 to 616 s each on 60 vCPUs (AMD EPYC).", "r²SCAN+rVV10 single point of a slab in our DFT code, 3 runs (120 to 144 atoms): 96 to 116 s each on 16 vCPUs (AMD EPYC)."]}